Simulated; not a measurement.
{"series": "added X (4.8 per nm², or 1/2 for each (1×1) cell of the unreconstructed face), on bare ZrN(100)", "what_changes": "the halogen X", "about": "These values are gathered from the members' own records, and the series may have further members that aren't given here. A pair of members is compared in the methods that have both. The methods disagree on it if two put it in opposite orders, each by more than any stated margin, and it's otherwise too close to tell if one is within that margin. Signs are counted likewise. A percentage is null where the mean size is within the margin. Agreement between methods doesn't show that they're right.", "quantities": [{"quantity": "the mean energy of 1/2 X₂(g) → X(surface), in eV", "methods_and_checks": ["r²SCAN+rVV10, on the lowest structures that a search on learned potentials and DFT's relaxations found. A mean or a change counts from the starting surface. RPBE and rev-vdW-DF2 are single points on the r²SCAN+rVV10 structures and lattice, and of those only rev-vdW-DF2 has dispersion. The cell keeps the untreated lattice, so a modified layer can be strained. Energies have no zero-point, thermal or spin–orbit terms, and none is a barrier. These values haven't been checked against measurements."], "members": [{"member": "F", "note": "The added atoms lie on the surface, and break none of its back bonds.", "r²SCAN+rVV10": -5.16, "RPBE": -4.62, "rev-vdW-DF2": -4.81}, {"member": "Cl", "note": "The added atoms lie on the surface, and break none of its back bonds.", "r²SCAN+rVV10": -3.3, "RPBE": -2.66, "rev-vdW-DF2": -2.93}, {"member": "Br", "note": "The added atoms lie on the surface, and break none of its back bonds.", "r²SCAN+rVV10": -2.96, "RPBE": -2.26, "rev-vdW-DF2": -2.6}, {"member": "I", "note": "The added atoms lie on the surface, and break none of its back bonds.", "r²SCAN+rVV10": -2.51, "RPBE": -1.74, "rev-vdW-DF2": -2.17}], "agreement": {"margin": 0.03, "all methods": {"on_each_member's_sign": {"agree": 4, "disagree": 0}, "on_each_pair's_order": {"agree": 6, "disagree": 0}}, "RPBE against r²SCAN+rVV10": {"on_each_member's_sign": {"agree": 4, "disagree": 0}, "on_each_pair's_order": {"agree": 6, "disagree": 0}, "mean_difference": 0.662, "mean_absolute_difference_as_percent_of_the_mean_size": 19.0, "mean_absolute_difference_in_changes_between_members_as_percent_of_their_mean_size": 9.0}, "rev-vdW-DF2 against r²SCAN+rVV10": {"on_each_member's_sign": {"agree": 4, "disagree": 0}, "on_each_pair's_order": {"agree": 6, "disagree": 0}, "mean_difference": 0.355, "mean_absolute_difference_as_percent_of_the_mean_size": 10.2, "mean_absolute_difference_in_changes_between_members_as_percent_of_their_mean_size": 1.2}}}, {"quantity": "the change of the work function, in eV", "methods_and_checks": ["r²SCAN+rVV10, on the lowest structures that a search on learned potentials and DFT's relaxations found. A mean or a change counts from the starting surface. RPBE and rev-vdW-DF2 are single points on the r²SCAN+rVV10 structures and lattice, and of those only rev-vdW-DF2 has dispersion. The cell keeps the untreated lattice, so a modified layer can be strained. Energies have no zero-point, thermal or spin–orbit terms, and none is a barrier. These values haven't been checked against measurements."], "members": [{"member": "F", "r²SCAN+rVV10": 2.95, "RPBE": 2.96, "rev-vdW-DF2": 2.75}, {"member": "Cl", "r²SCAN+rVV10": 3.29, "RPBE": 3.32, "rev-vdW-DF2": 3.01}, {"member": "Br", "r²SCAN+rVV10": 3.21, "RPBE": 3.21, "rev-vdW-DF2": 2.89}, {"member": "I", "r²SCAN+rVV10": 3.04, "RPBE": 3.02, "rev-vdW-DF2": 2.68}], "agreement": {"margin": 0.03, "all methods": {"on_each_member's_sign": {"agree": 4, "disagree": 0}, "on_each_pair's_order": {"agree": 5, "disagree": 1}}, "RPBE against r²SCAN+rVV10": {"on_each_member's_sign": {"agree": 4, "disagree": 0}, "on_each_pair's_order": {"agree": 6, "disagree": 0}, "mean_difference": 0.005, "mean_absolute_difference_as_percent_of_the_mean_size": 0.5, "mean_absolute_difference_in_changes_between_members_as_percent_of_their_mean_size": 13.4}, "rev-vdW-DF2 against r²SCAN+rVV10": {"on_each_member's_sign": {"agree": 4, "disagree": 0}, "on_each_pair's_order": {"agree": 5, "disagree": 1}, "mean_difference": -0.29, "mean_absolute_difference_as_percent_of_the_mean_size": 9.3, "mean_absolute_difference_in_changes_between_members_as_percent_of_their_mean_size": 43.7}}}, {"quantity": "the energy to take off ZrX(g), in eV", "methods_and_checks": ["r²SCAN+rVV10. Each value is one local removal from the lowest structure that a search found, with ligands from within 5 Å. What stays behind was only relaxed, so a value is an upper bound, and can jump by several eV between members with the atom that was within reach and how well its hole heals. All the methods share those structures, so their agreement doesn't make such a jump a trend in etching. None has been checked against a measurement. RPBE and rev-vdW-DF2 are single points on the r²SCAN+rVV10 structures and lattice, and of those only rev-vdW-DF2 has dispersion. The cell keeps the untreated lattice, so a modified layer can be strained. Energies have no zero-point, thermal or spin–orbit terms, and none is a barrier."], "members": [{"member": "F", "note": "Bonds cut: 5 Zr–N. It had 1 of its 1 ligand already.", "r²SCAN+rVV10": 8.19, "RPBE": 7.08, "rev-vdW-DF2": 8.38}, {"member": "Cl", "note": "Bonds cut: 5 Zr–N. It had 1 of its 1 ligand already.", "r²SCAN+rVV10": 8.25, "RPBE": 7.02, "rev-vdW-DF2": 8.6}, {"member": "Br", "note": "Bonds cut: 5 Zr–N. It had 1 of its 1 ligand already.", "r²SCAN+rVV10": 8.33, "RPBE": 7.02, "rev-vdW-DF2": 8.7}, {"member": "I", "note": "Bonds cut: 5 Zr–N. It had 1 of its 1 ligand already.", "r²SCAN+rVV10": 8.47, "RPBE": 7.01, "rev-vdW-DF2": 8.86}], "agreement": {"margin": 0.03, "all methods": {"on_each_member's_sign": {"agree": 4, "disagree": 0}, "on_each_pair's_order": {"agree": 0, "disagree": 3, "too_close_to_tell": 3}}, "RPBE against r²SCAN+rVV10": {"on_each_member's_sign": {"agree": 4, "disagree": 0}, "on_each_pair's_order": {"agree": 0, "disagree": 3, "too_close_to_tell": 3}, "mean_difference": -1.28, "mean_absolute_difference_as_percent_of_the_mean_size": 15.4, "mean_absolute_difference_in_changes_between_members_as_percent_of_their_mean_size": 122.8}, "rev-vdW-DF2 against r²SCAN+rVV10": {"on_each_member's_sign": {"agree": 4, "disagree": 0}, "on_each_pair's_order": {"agree": 6, "disagree": 0}, "mean_difference": 0.325, "mean_absolute_difference_as_percent_of_the_mean_size": 3.9, "mean_absolute_difference_in_changes_between_members_as_percent_of_their_mean_size": 67.4}}}, {"quantity": "the energy to take off ZrX₄(g), in eV", "methods_and_checks": ["r²SCAN+rVV10. Each value is one local removal from the lowest structure that a search found, with ligands from within 5 Å. What stays behind was only relaxed, so a value is an upper bound, and can jump by several eV between members with the atom that was within reach and how well its hole heals. All the methods share those structures, so their agreement doesn't make such a jump a trend in etching. None has been checked against a measurement. RPBE and rev-vdW-DF2 are single points on the r²SCAN+rVV10 structures and lattice, and of those only rev-vdW-DF2 has dispersion. The cell keeps the untreated lattice, so a modified layer can be strained. Energies have no zero-point, thermal or spin–orbit terms, and none is a barrier."], "members": [{"member": "F", "note": "Bonds cut: 4 Zr–F and 5 Zr–N. It had none of its 4 ligands, and took 4 from other atoms.", "r²SCAN+rVV10": 5.71, "RPBE": 3.86, "rev-vdW-DF2": 5.13}, {"member": "Cl", "note": "Bonds cut: 5 Zr–N and 4 Zr–Cl. It had none of its 4 ligands, and took 4 from other atoms.", "r²SCAN+rVV10": 6.45, "RPBE": 4.15, "rev-vdW-DF2": 5.91}, {"member": "Br", "note": "Bonds cut: 5 Zr–N and 4 Zr–Br. It had none of its 4 ligands, and took 4 from other atoms.", "r²SCAN+rVV10": 6.77, "RPBE": 4.26, "rev-vdW-DF2": 6.21}, {"member": "I", "note": "Bonds cut: 5 Zr–N and 4 Zr–I. It had none of its 4 ligands, and took 4 from other atoms.", "r²SCAN+rVV10": 7.29, "RPBE": 4.39, "rev-vdW-DF2": 6.7}], "agreement": {"margin": 0.03, "all methods": {"on_each_member's_sign": {"agree": 4, "disagree": 0}, "on_each_pair's_order": {"agree": 6, "disagree": 0}}, "RPBE against r²SCAN+rVV10": {"on_each_member's_sign": {"agree": 4, "disagree": 0}, "on_each_pair's_order": {"agree": 6, "disagree": 0}, "mean_difference": -2.39, "mean_absolute_difference_as_percent_of_the_mean_size": 36.5, "mean_absolute_difference_in_changes_between_members_as_percent_of_their_mean_size": 66.4}, "rev-vdW-DF2 against r²SCAN+rVV10": {"on_each_member's_sign": {"agree": 4, "disagree": 0}, "on_each_pair's_order": {"agree": 6, "disagree": 0}, "mean_difference": -0.567, "mean_absolute_difference_as_percent_of_the_mean_size": 8.7, "mean_absolute_difference_in_changes_between_members_as_percent_of_their_mean_size": 3.4}}}]}